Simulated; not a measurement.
{"formula": "Ga4AlSb5", "space_group": "R3m", "property": "Raman spectrum", "method": {"name": "harmonic modes at Γ, from force constants by displacements in r²SCAN+rVV10, and Born charges and Raman tensors by perturbation theory in r²SCAN, with Placzek's formula for a powder's areas at 532 nm and 300 K, off resonance", "program": "The DFT code, with our own scripts for the modes, their symmetries and their areas", "known_error": "In our tests on 40 insulators, half of 110 measured Raman lines were met within 1.4%, and nine in ten within 7%."}, "notes": ["Strongest means of largest area. Widths aren't calculated, and a narrow line may stand taller.", "Only a few kinds of bond are examined in naming a mode's motion, so it may also stretch others.", "Polar modes are given at their transverse frequencies, with only the Raman area that is scattered within about 15 cm⁻¹ of those. Their longitudinal and oblique waves scatter at other frequencies, and are left out of the lines, the total and the shares.", "The values leave out spin–orbit coupling.", "The remaining notes are on the crystal's structure and ground state.", "Without spin–orbit coupling, a narrow gap in r²SCAN+rVV10 of a compound of Sb, Te, Hg or Tl can be too wide as well as too narrow.", "With spin–orbit coupling a gap in r²SCAN+rVV10 is usually too narrow, so it needn't be nearer the real one than the gap without."], "caution": "Some of these results are doubtful; see the notes after them.", "values": {"lines_allowed_by_symmetry": 18, "strongest_line_cm-1": null, "strongest_line_percent_of_area": null, "strongest_line_efficiency_1e-9_per_cm_per_sr": null, "total_efficiency_1e-9_per_cm_per_sr": null, "lines": [{"frequency_cm-1": 34, "symmetry": "E", "area_percent_of_strongest": null, "kinetic_energy_and_motion": "Sb 63%, Ga 37%"}, {"frequency_cm-1": 37, "symmetry": "E", "area_percent_of_strongest": null, "kinetic_energy_and_motion": "Sb 68%, Ga 28%"}, {"frequency_cm-1": 44, "symmetry": "E", "area_percent_of_strongest": null, "kinetic_energy_and_motion": "Sb 62%, Ga 38%"}, {"frequency_cm-1": 47, "symmetry": "E", "area_percent_of_strongest": null, "kinetic_energy_and_motion": "Sb 74%, Ga 16%"}, {"frequency_cm-1": 82, "symmetry": "A1", "area_percent_of_strongest": null, "kinetic_energy_and_motion": "Sb 67%, Ga 33%"}, {"frequency_cm-1": 87, "symmetry": "A1", "area_percent_of_strongest": null, "kinetic_energy_and_motion": "Sb 73%, Ga 22%"}, {"frequency_cm-1": 143, "symmetry": "A1", "area_percent_of_strongest": null, "kinetic_energy_and_motion": "Sb 82%, Ga 18%"}, {"frequency_cm-1": 148, "symmetry": "A1", "area_percent_of_strongest": null, "kinetic_energy_and_motion": "Sb 90%"}, {"frequency_cm-1": 208, "symmetry": "A1", "area_percent_of_strongest": null, "kinetic_energy_and_motion": "Ga 82%, Sb 18%; stretches Ga–Sb"}, {"frequency_cm-1": 216, "symmetry": "A1", "area_percent_of_strongest": null, "kinetic_energy_and_motion": "Ga 75%, Sb 24%; stretches Ga–Sb"}, {"frequency_cm-1": 217, "symmetry": "E", "area_percent_of_strongest": null, "kinetic_energy_and_motion": "Ga 62%, Sb 38%; stretches Ga–Sb"}, {"frequency_cm-1": 218, "symmetry": "E", "area_percent_of_strongest": null, "kinetic_energy_and_motion": "Ga 62%, Sb 38%; stretches Ga–Sb"}, {"frequency_cm-1": 220, "symmetry": "E", "area_percent_of_strongest": null, "kinetic_energy_and_motion": "Ga 63%, Sb 37%; stretches Ga–Sb"}, {"frequency_cm-1": 224, "symmetry": "E", "area_percent_of_strongest": null, "kinetic_energy_and_motion": "Ga 63%, Sb 37%; stretches Ga–Sb"}, {"frequency_cm-1": 227, "symmetry": "A1", "area_percent_of_strongest": null, "kinetic_energy_and_motion": "Ga 65%, Sb 35%; stretches Ga–Sb"}, {"frequency_cm-1": 228, "symmetry": "A1", "area_percent_of_strongest": null, "kinetic_energy_and_motion": "Ga 66%, Sb 34%; stretches Ga–Sb"}, {"frequency_cm-1": 319, "symmetry": "E", "area_percent_of_strongest": null, "kinetic_energy_and_motion": "Al 82%, Sb 18%; stretches Al–Sb"}, {"frequency_cm-1": 329, "symmetry": "A1", "area_percent_of_strongest": null, "kinetic_energy_and_motion": "Al 89%; stretches Al–Sb"}], "optical_modes_by_where_symmetry_allows_them": {"Raman and infrared": "9A1 + 9E"}, "mean_electronic_permittivity": 14.01}, "structure": {"cell": {"a": 4.325, "c": 52.961}, "sites": [["Ga", "3a", 0, 0, 0], ["Ga", "3a", 0, 0, 0.2004], ["Ga", "3a", 0, 0, 0.3998], ["Ga", "3a", 0, 0, 0.6002], ["Al", "3a", 0, 0, 0.8], ["Sb", "3a", 0, 0, 0.0499], ["Sb", "3a", 0, 0, 0.2503], ["Sb", "3a", 0, 0, 0.4498], ["Sb", "3a", 0, 0, 0.6501], ["Sb", "3a", 0, 0, 0.8504]], "relaxed_in": "r²SCAN+rVV10", "starting_structure": "a guess, made by putting other elements into another crystal's structure, and relaxing or resizing it with learned potentials"}, "ground_state": {"method": "r²SCAN+rVV10", "program": "dft", "energy_above_hull_meV_per_atom": 1, "magnetic_order": "none"}, "notes_on_the_results": {"notes": ["In r²SCAN+rVV10 the least direct gap is only 0.61 eV, under our limit of 0.7 eV, below which a response of third order depends strongly on the gap, and may not be converged. So the lines' areas are unsettled, and nothing that rests on them counts as a value.", "Its lines under 50 cm⁻¹ aren't counted among the strongest, in the shares or in the efficiencies. They lie close to the laser's own line, and their areas go nearly as the inverse square of an unsure frequency. As calculated, and in percent of the strongest line above 50 cm⁻¹, those areas are under 1 at 34, under 1 at 37, under 1 at 44 and 1 at 47 cm⁻¹.", "By the unsettled areas, the line of largest area above 50 cm⁻¹, at 224 cm⁻¹ and of symmetry E, has an efficiency of 15969 × 10⁻⁹ per cm and steradian, and 58% of the area of all the transverse lines above 50 cm⁻¹. Together, they have 27534 × 10⁻⁹ per cm and steradian.", "For the three strongest lines above 50 cm⁻¹ by the unsettled areas, the sites with at least 15% of the kinetic energy are: Ga1 (23%), Ga4 (21%) and Ga3 (15%) in the E line at 224 cm⁻¹; Ga1 (39%), Ga4 (18%) and Sb4 (18%) in the A1 line at 227 cm⁻¹; Al (82%) and Sb3 (18%) in the E line at 319 cm⁻¹. An element's sites are numbered in the structure's order.", "With a least direct gap of only 0.61 eV in r²SCAN+rVV10, the Raman strengths are rough, and in our test a gap of 1.2 eV gave ZnO the wrong strongest line. They grow fast as a gap narrows, so any error in the gap shows in them, and a laser of 2.33 eV that is near the real gap, or above it, gives other strengths, by resonance.", "A separate calculation of its harmonic spectrum, by frozen waves, found no imaginary mode at its own wavevectors."]}, "run_times": {"this_property": ["r²SCAN+rVV10 finite-difference Γ-point phonons with their ground state (10 atoms, 169 k-points): 2.5 min on 16 vCPUs (Intel Xeon).", "r²SCAN DFPT permittivity and Born charges with their ground state (10 atoms, 169 k-points, further k-points of its own for the field's response): 2.5 min on 16 vCPUs (AMD EPYC).", "r²SCAN DFPT Raman tensors and χ⁽²⁾ with their ground state (10 atoms, 49 k-points, 784-point k-mesh for the density and further k-points of its own for the field's response): 57 min on 16 vCPUs (AMD EPYC).", "Together these used 16 vCPU-hours."]}}